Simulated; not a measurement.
{"series": "Substitutional Ga at the 1/2⟨111⟩ edge dislocation in bcc elements", "what_changes": "the host", "about": "These values are gathered from the members' own records, and the series may have further members that aren't given here. A pair of members is compared in the methods that have both. The methods disagree on it if two put it in opposite orders, each by more than any stated margin, and it's otherwise too close to tell if one is within that margin. Signs are counted likewise. A percentage is null where the mean size is within the margin. Agreement between methods doesn't show that they're right.", "quantities": [{"quantity": "the binding energy at the best place found, in eV (positive for attraction)", "methods_and_checks": ["Plane-wave PAW DFT, on periodic arrays of dislocations 1 to 4 nm apart. PBEsol relaxed the structures, or RPBE those of Fe, Co and Ni, and the other methods are single points. This kind of calculation narrowly missed its check against measurements. r²SCAN gave 9 of 13 bindings within a factor of 1.5 (median error 18%), while H in Al, N in Fe, O in Ta and Ag in Al were 36 to 70% too weak. Differences between like cases had 13 of 16 signs right, but a median error of 53%, where 50% was allowed. That covers only the hosts Al, Fe, Ni, Cu, Ag, Ta and W."], "members": [{"member": "Nb", "PBEsol": 0.42, "r²SCAN": 0.43, "RPBE": 0.4}, {"member": "Mo", "PBEsol": 0.71, "r²SCAN": 0.78, "RPBE": 0.67}, {"member": "Ta", "PBEsol": 0.63, "r²SCAN": 0.63, "RPBE": 0.58}, {"member": "W", "PBEsol": 1.03, "r²SCAN": 1.16, "RPBE": 0.97}], "agreement": {"margin": 0.03, "all methods": {"on_each_member's_sign": {"agree": 4, "disagree": 0}, "on_each_pair's_order": {"agree": 6, "disagree": 0}}, "r²SCAN against PBEsol": {"on_each_member's_sign": {"agree": 4, "disagree": 0}, "on_each_pair's_order": {"agree": 6, "disagree": 0}, "mean_difference": 0.0525, "mean_absolute_difference_as_percent_of_the_mean_size": 7.5, "mean_absolute_difference_in_changes_between_members_as_percent_of_their_mean_size": 23.6}, "RPBE against PBEsol": {"on_each_member's_sign": {"agree": 4, "disagree": 0}, "on_each_pair's_order": {"agree": 6, "disagree": 0}, "mean_difference": -0.0425, "mean_absolute_difference_as_percent_of_the_mean_size": 6.1, "mean_absolute_difference_in_changes_between_members_as_percent_of_their_mean_size": 6.8}}}]}